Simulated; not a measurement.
{"formula": "Nb3O7F", "space_group": "Cm", "property": "lattice thermal conductivity", "of": {"temperature_K": 300}, "method": {"name": "the phonons' Boltzmann equation with three-phonon, four-phonon and isotope scattering, and wave-like tunnelling between branches, on forces from r²SCAN", "program": "The DFT code, phono3py 4.13 and FourPhonon 1.3, with our own scripts for the force constants", "known_error": "In our test of r²SCAN near 300 K on 44 crystals that are bonded in three dimensions, it lay typically 13% above single crystals' measured values and 50% above polycrystals', and one in ten was off by a factor of 2."}, "notes": ["The crystal is taken as perfectly ordered, and any mixing of its elements on one kind of site, as in a solid solution, would usually lower the conductivity, and greatly if their masses differ widely.", "The conductivity is a mean over directions, for the perfect lattice as it is at 0 K, whether or not that survives to this temperature.", "The force constants were fitted to the forces in 142 randomly displaced supercells, with Born charges found by perturbation theory with r²SCAN.", "The strongest bonds set the cubic forces' share, which says little of a loosely held atom.", "The carriers' medians are weighted by the heat that each mode carries, and that of the free path needn't be the product of the other two. These medians follow whichever modes still carry the heat, so more scattering can raise them.", "Branches are counted from the lowest at each wavevector.", "The phonons' mesh has 770 wavevectors, and a listed mode's share of the heat is that of all its equivalent wavevectors together. The modes nearest Γ also stand for the longer waves that the mesh misses, so their shares, and those of the lowest frequencies, depend on the mesh.", "Tunnelling between branches is in the conductivity, and is left out of the shares of the heat and of the medians.", "An element's sites are numbered in the order in which the structure lists them.", "Wavevectors q are in the reciprocal axes of the conventional cell.", "The remaining notes are on the crystal's structure and ground state.", "The gap in r²SCAN is typically 20 to 30% too narrow, by our tests."], "values": {"conductivity_W_per_m_K": 7.4, "conductivity_by_axis_W_per_m_K": {"a": 7.1, "b": 7.4, "c": 7.8}, "isotopically_pure_conductivity_W_per_m_K": 7.4, "conductivity_in_100_nm_grains_W_per_m_K": 5.6, "conductivity_by_axis_within_one_100_nm_grain_W_per_m_K": {"a": 5.0, "b": 5.3, "c": 6.6}, "frequency_below_which_heat_is_carried_in_100_nm_grains_cm-1": {"50%": 126, "90%": 469}, "percent_of_heat_by_the_lowest_three_branches_in_100_nm_grains": 50, "lattice_thermal_diffusivity_mm2_per_s": 2.9, "isochoric_heat_capacity_MJ_per_m3_K": 2.53, "heat_carriers": {"median_free_path_nm": 15, "median_speed_km_per_s": 3.3, "median_lifetime_ps": 3.7, "percent_of_heat_capacity_that_carries_half_the_heat": 1.5}, "frequency_below_which_heat_is_carried_cm-1": {"50%": 90, "90%": 327}, "percent_of_heat_by_frequency_cm-1": {"0 to 100": 55, "100 to 200": 23, "200 to 300": 11, "300 to 400": 3, "400 to 500": 1, "500 to 600": 2, "600 to 700": 1, "over 700": 4}, "percent_of_heat_by_branch": {"1": 29, "2": 19, "3": 14, "4": 5, "5": 4, "6": 4, "7 to 33": 25}, "modes_that_carry_the_most_heat": [{"branch": 1, "at": "q = (0, 1/7, 0)", "equivalent_wavevectors": 2, "frequency_cm-1": 25, "speed_km_per_s": 3.4, "lifetime_ps": 120, "percent_of_heat": 3.1}, {"branch": 1, "at": "q = (1/5, 1/7, 0)", "equivalent_wavevectors": 4, "frequency_cm-1": 32, "speed_km_per_s": 3.3, "lifetime_ps": 69, "percent_of_heat": 2.8}, {"branch": 1, "at": "q = (1/5, 0, 0)", "equivalent_wavevectors": 2, "frequency_cm-1": 20, "speed_km_per_s": 3.3, "lifetime_ps": 130, "percent_of_heat": 2.6}, {"branch": 1, "at": "q = (0, 0, 1/11)", "equivalent_wavevectors": 2, "frequency_cm-1": 25, "speed_km_per_s": 2.9, "lifetime_ps": 100, "percent_of_heat": 2.1}, {"branch": 3, "at": "q = (1/5, 0, 0)", "equivalent_wavevectors": 2, "frequency_cm-1": 54, "speed_km_per_s": 8.3, "lifetime_ps": 17, "percent_of_heat": 2.1}, {"branch": 3, "at": "q = (1/5, 1/7, 0)", "equivalent_wavevectors": 4, "frequency_cm-1": 82, "speed_km_per_s": 7.5, "lifetime_ps": 9.2, "percent_of_heat": 1.9}, {"branch": 2, "at": "q = (1/5, 0, 0)", "equivalent_wavevectors": 2, "frequency_cm-1": 29, "speed_km_per_s": 4.6, "lifetime_ps": 39, "percent_of_heat": 1.5}, {"branch": 2, "at": "q = (0, 1/7, 0)", "equivalent_wavevectors": 2, "frequency_cm-1": 35, "speed_km_per_s": 4.6, "lifetime_ps": 27, "percent_of_heat": 1.4}], "heat_capacity_weighted_anharmonic_linewidth_percent_of_frequency": 2.7, "cubic_forces_at_classical_thermal_displacements_percent_of_harmonic": 14, "four_phonon_percent_of_heat_carrying_phonons_scattering": 10, "tunnelling_percent_of_conductivity": 8}, "structure": {"cell": {"a": 10.667, "b": 6.418, "c": 3.943, "beta": 90.16}, "sites": [["Nb", "2a", 0, 0, 0], ["Nb", "2a", 0.3019, 0, 0.1137], ["Nb", "2a", 0.6045, 0, 0.0911], ["O", "2a", 0.302, 0, 0.5639], ["O", "2a", 0.6134, 0, 0.5434], ["O", "2a", 0.9913, 0, 0.5493], ["O", "4b", 0.1569, 0.192, 0.0439], ["O", "4b", 0.4475, 0.1922, 0.0556], ["F", "2a", 0.8024, 0, 0.0476]], "relaxed_in": "r²SCAN", "starting_structure": "a guess, made by putting other elements into another crystal's structure, and relaxing or resizing it with learned potentials"}, "ground_state": {"method": "r²SCAN", "program": "dft", "energy_above_hull_meV_per_atom": 1, "magnetic_order": "none"}, "notes_on_the_results": {"notes": ["The conductivity would be 12% higher without four-phonon scattering, and 1% lower in the relaxation-time approximation.", "Our own correction for the longest sound waves, which phono3py's mesh samples poorly, gives 11% of the conductivity.", "The grains' walls are taken to scatter every phonon. The conductivity in grains includes 0.63 W/(m K) of tunnelling, which was calculated again with the walls' scattering added to the modes' widths. The values by axis within one grain include tunnelling.", "Tunnelling isn't calculated again for the mean values without four-phonon scattering and with one isotope of each element, but is held at 0.62 W/(m K).", "By the fitted force constants, the lowest optical mode at Γ is 104 cm⁻¹, moving the atoms mostly along b, with 72% of its kinetic energy on O (50% on O1 and 10% on O5), 16% on Nb (11% on Nb2) and 12% on F; and the lowest mode of the waves that double the cell, at q = (1, 0, 1/2), is 40 cm⁻¹, with 92% of its kinetic energy on O (31% on O1 and 20% on O5). Under 40 cm⁻¹ the fit can be off by tens of cm⁻¹, and can hide a weak instability. A mode can be low because its atoms are heavy, so these shares needn't show which atom is held most loosely.", "A separate calculation of its harmonic spectrum, by frozen waves, found no imaginary mode at its own wavevectors."]}, "run_times": {"this_property": ["Drawing of randomly displaced supercells: 2 s on 4 vCPUs (AMD EPYC).", "r²SCAN single point, 104 runs: from 8 s (33 atoms, 4 k-points) to 21 s (44 atoms, 8 k-points) on 4 vCPUs (AMD EPYC), summing to 26 min.", "r²SCAN single point, 42 runs (55 atoms): from 7 s (2×2×2 k-mesh) to 16 s (8 k-points) on 16 vCPUs, summing to 6.2 min.", "r²SCAN DFPT permittivity and Born charges with their ground state (11 atoms, 72 k-points, further k-points of its own for the field's response): 15 s on 16 vCPUs (AMD EPYC).", "phono3py and FourPhonon, phonon Boltzmann transport with three-phonon scattering and randomly sampled four-phonon processes, after a fit of force constants to given forces (11 atoms, 770 three-phonon q-points): 5.8 min on 16 vCPUs (Intel Xeon).", "Together these used 5.0 vCPU-hours."]}}